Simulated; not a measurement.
{"material": "F-43m CdS(110) on Pm-3m BaZrO₃(110)", "family": "junctions of semiconductors and insulators", "design": {"substrate": "BaZrO3", "film": "CdS F-43m", "fit": 1}, "method": "One abrupt interface between two stoichiometric slabs in vacuum, at 0 K, with the film strained to the substrate. Indices are on the axes of each space group's standard setting. Each crystal was relaxed beforehand in r²SCAN+rVV10 in VASP. The learned potential PET-MAD ranked its faces and endings, and with D3 chose the arrangement, and but for magnetic metals and some other magnets set the film's thinning and inner displacements and each slab's far face, which DFT holds as they are. r²SCAN+rVV10 in our DFT code (PAW, 480 eV, dipole correction) relaxed up to 6 Å on each side of the interface, and the same atoms of each slab alone, for up to three pairs of endings. The values are those of the pair with the highest work of separation less the cost of its two cuts, which is the potential's less what the bare slabs gain in DFT. Band edges are those of the unstrained bulk crystals in HSE06, plus any spin–orbit shift from r²SCAN in VASP, lined up by the atoms' potentials in each slab's middle, and followed to the interface along any field there.", "check_against_measurements": {"summary": "The valence offsets were compared with published measurements on 103 pairs, whatever face was measured, and the conduction offsets on 40, many of them derived from measured gaps. They were 0.91 and 0.93 eV off (root mean square). Half of the valence offsets were within 0.38 eV, but 19 missed by over 1 eV, and the worst by 3.9 eV. Sorted afterwards, those with a face that is said to be made neutral by a partly filled plane, or with a warning of a field, did no better than predicting no change, and those with a gap of over 6 eV were about 1.2 eV off. The work and the dipole are unchecked. About a fifth of the library was added after this comparison: most of its magnets, ordered alloys and semimetals, every crystal of over 24 atoms, and those with Pr, Nd or a noble gas.", "properties": {"valence offset": {"bar": "missed, with a mean error in a change of 0.92 eV, against a bar of 0.35 and 1.76 for predicting no change", "least_change_taken_as_resolved": "0.95 eV"}, "conduction offset": {"bar": "missed, with a mean error in a change of 0.70 eV, against a bar of 0.35 and 1.42 for predicting no change", "least_change_taken_as_resolved": "0.95 eV"}}}, "known_limit": "Our DFT code often warns that a k-mesh, which is shifted off Γ, lacks the crystal's symmetry. For 107 bulk crystals with that warning, the HSE06 gaps were within 0.1 eV of VASP's. Its effect on the slabs is untested.", "warnings": ["Nothing tests how far the two crystals would react in time, or whether this interface could be grown. Other faces, endings or oxygen contents can give very different values."], "caution": "Some of these results are doubtful; see the notes after them.", "substrate": {"formula": "BaZrO3", "space_group": "Pm-3m", "lattice_lengths_A": [4.195, 4.195, 4.195], "face": "(110)", "cells_in_the_ending": 1, "outer_planes_before_relaxing": "O, BaZrO at 1.5 Å, O₂ at 3.0 Å (the cut goes through a plane of O₂, and leaves it partly filled, with O)", "on_the_relaxed_bare_face": "each element's outermost atom lies at a depth of 0.0 Å for O, 1.0 Å for Ba and 1.1 Å for Zr", "hse06_gap_eV": 4.68, "r2scan_rvv10_gap_without_spin_orbit_coupling_eV": 3.74, "spin_orbit_coupling_included": true, "bare_ionisation_energy_eV": 7.01, "bare_electron_affinity_eV": 2.33}, "film": {"formula": "CdS", "space_group": "F-43m", "lattice_lengths_A": [5.862, 5.862, 5.862], "face": "(110)", "cells_in_the_ending": 1, "outer_planes_before_relaxing": "CdS, CdS at 2.1 Å", "on_the_relaxed_bare_face": "each element's outermost atom lies at a depth of 0.0 Å for S and 0.6 Å for Cd", "note": "The lattice lengths are the unstrained crystal's, and the bare levels the strained film's.", "hse06_gap_eV": 2.11, "r2scan_rvv10_gap_without_spin_orbit_coupling_eV": 1.5, "spin_orbit_coupling_included": true, "bare_ionisation_energy_eV": 6.69, "bare_electron_affinity_eV": 4.58}, "fit": "1 cell of CdS(110) on 1 of BaZrO₃(110), with [1-10] along [001], in 24.9 Å² and 57 atoms; the film is strained by +1.2% and +1.2% in the plane and −1.3% along its normal", "values": {"valence_offset_eV": 1.28, "conduction_offset_eV": -1.29, "work_of_separation_J_per_m2": 1.18, "shortest_distance_across_A": 2.43, "interface_dipole_eV": 0.95, "alignment": "straddling (type I), with the lower conduction edge in CdS and the higher valence edge in CdS"}, "standard_errors": {}, "definitions": {"valence_offset_eV": "The film's valence edge less the substrate's.", "conduction_offset_eV": "The film's conduction edge less the substrate's.", "work_of_separation_J_per_m2": "The energy to part the interface into two relaxed slabs, with the film still strained.", "shortest_distance_across_A": "The shortest distance between an atom of the substrate and one of the film.", "interface_dipole_eV": "How far joining raises the film's levels against the substrate's, from where a common vacuum level puts them."}, "search": ["the learned potential PET-MAD, with D3's dispersion, relaxed 32 placings, and has a work of separation of 1.19 J/m² for this one", "BaZrO₃ ends, before relaxing and in one cell of its face, in O, BaZrO at 1.5 Å, O₂ at 3.0 Å (the cut goes through a plane of O₂, and leaves it partly filled, with O)", "CdS ends, before relaxing and in one cell of its face, in CdS, CdS at 2.1 Å"], "other_endings": [], "bonding": "shortest distance across 2.43 Å (Cd–O, the film's atom first); contacts within 1.17 times their covalent radii and 0.7 Å of both atoms' shortest: Cd–O 4.0 per nm² at 2.43 Å, S–Zr 4.0 per nm² at 2.81 Å, S–Ba 4.0 per nm² at 3.27 Å", "structure": {"cell_A": [[4.195, 0.0, 0.0], [0.0, 5.932, 0.0], [0.0, 0.0, 56.0]], "symbols": "O Ba Zr O O O Ba Zr O O O Ba Zr O O O Ba Zr O O O Ba Zr O O O Ba Zr O O O Ba Zr O O Cd S Cd S Cd S Cd S Cd S Cd S Cd S Cd S Cd S Cd S Cd S", "substrate_atoms": 35, "positions_from_the_learned_potential_A": [[2.1, 4.79, 7.13], [0.0, 0.05, 8.12], [2.1, 3.19, 8.2], [0.0, 2.8, 8.07], [2.1, 1.33, 9.52], [2.1, 4.26, 9.84], [0.0, 2.97, 11.17], [2.1, 0.04, 11.13], [0.0, 5.91, 11.13], [2.1, 4.45, 12.63], [2.1, 1.48, 12.63], [0.0, 0.0, 14.11], [2.1, 2.97, 14.11], [0.0, 2.97, 14.11], [2.1, 1.48, 15.59], [2.1, 4.45, 15.59], [0.0, 2.97, 17.08], [2.1, 0.0, 17.08], [0.0, 0.0, 17.08], [2.1, 4.45, 18.56], [2.1, 1.48, 18.56], [0.0, 0.0, 20.04], [2.1, 2.97, 20.04], [0.0, 2.97, 20.04], [2.1, 1.48, 21.52], [2.1, 4.45, 21.52], [4.18, 2.99, 22.96], [2.1, 0.02, 23.03], [0.0, 5.93, 23.0], [2.06, 4.27, 24.31], [2.13, 1.3, 24.65], [0.02, 0.06, 26.12], [2.07, 3.09, 25.91], [4.19, 2.88, 25.92], [2.29, 4.58, 27.17], [4.1, 2.76, 48.24], [2.01, 1.63, 48.87], [2.0, 0.2, 46.81], [4.1, 4.69, 46.66], [4.1, 3.15, 44.61], [2.0, 1.71, 44.7], [2.0, 0.23, 42.62], [4.1, 4.71, 42.62], [4.1, 3.2, 40.58], [2.0, 1.75, 40.58], [2.0, 0.23, 38.53], [4.1, 4.71, 38.53], [4.1, 3.2, 36.49], [2.0, 1.75, 36.48], [2.0, 0.23, 34.44], [4.1, 4.71, 34.44], [4.1, 3.16, 32.44], [2.0, 1.73, 32.38], [2.0, 0.2, 30.34], [4.09, 4.74, 30.43], [3.87, 3.23, 28.49], [1.8, 1.69, 28.32]], "relaxed_positions_A": [[2.1, 4.79, 7.13], [0.0, 0.05, 8.12], [2.1, 3.19, 8.2], [0.0, 2.8, 8.07], [2.1, 1.33, 9.52], [2.1, 4.26, 9.84], [0.0, 2.97, 11.17], [2.1, 0.04, 11.13], [0.0, 5.91, 11.13], [2.1, 4.45, 12.63], [2.1, 1.48, 12.63], [0.0, 0.0, 14.11], [2.1, 2.97, 14.11], [0.0, 2.97, 14.11], [2.1, 1.48, 15.59], [2.1, 4.45, 15.59], [0.0, 2.97, 17.08], [2.1, 0.0, 17.08], [0.0, 0.0, 17.08], [2.1, 4.45, 18.56], [2.1, 1.48, 18.56], [0.0, 0.0, 20.04], [2.1, 2.97, 20.04], [0.0, 2.97, 20.04], [2.1, 1.48, 21.52], [2.1, 4.45, 21.52], [4.18, 2.98, 22.96], [2.1, 0.02, 23.02], [0.0, 5.94, 23.0], [2.06, 4.28, 24.32], [2.13, 1.3, 24.65], [0.02, 0.05, 26.11], [2.07, 3.07, 25.9], [4.19, 2.88, 25.93], [2.3, 4.55, 27.19], [4.11, 2.71, 48.26], [2.01, 1.58, 48.89], [2.01, 0.15, 46.83], [4.11, 4.65, 46.68], [4.11, 3.11, 44.63], [2.01, 1.66, 44.72], [2.01, 0.19, 42.64], [4.1, 4.67, 42.64], [4.11, 3.16, 40.6], [2.01, 1.7, 40.6], [2.01, 0.19, 38.55], [4.1, 4.67, 38.55], [4.11, 3.16, 36.51], [2.01, 1.7, 36.5], [2.01, 0.19, 34.46], [4.1, 4.67, 34.46], [4.1, 3.11, 32.45], [2.0, 1.69, 32.4], [2.01, 0.16, 30.32], [4.1, 4.7, 30.46], [3.88, 3.22, 28.48], [1.82, 1.66, 28.32]], "largest_force_eV_per_A": 0.071}, "notes_on_the_results": {"warnings": ["BaZrO₃'s bare levels, and so the dipole, are those of its partly filled plane, and may be far from a real surface's. So may the line-up, where the crystals hardly bond."]}, "run_times": ["structure search with the learned potential PET-MAD and D3 (57 atoms): 107 s on 16 vCPUs (AMD EPYC).", "r²SCAN+rVV10 potentials and edges of a bulk crystal in our DFT code, 2 runs (2 to 5 atoms): 5 to 13 s each on 16 vCPUs (AMD EPYC, Intel Xeon).", "HSE06 band edges of a bulk crystal in our DFT code, 2 runs (2 to 5 atoms): 5 to 7 s each on 16 vCPUs (AMD EPYC, Intel Xeon).", "r²SCAN+rVV10 relaxation of a slab in our DFT code, 3 runs (22 to 57 atoms): 27 to 157 s each on 16 vCPUs (AMD EPYC, Intel Xeon).", "r²SCAN+rVV10 single point of a slab in our DFT code, 3 runs (22 to 57 atoms): 17 to 87 s each on 16 vCPUs (AMD EPYC)."]}